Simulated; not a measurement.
{"property": "how strain changes a point defect's energies", "host": "3C-SiC", "formula": "SiC", "defect": "Al on a site of Si paired with B on a site of Si", "symbol": "Al_Si–B_Si", "method": "Plane-wave PAW DFT, in a supercell of 256 sites with one k-point away from Γ, Gaussian smearing of 0.01 eV and no symmetry, at 0 K and without vibrations, dispersion or spin–orbit coupling. Each charge starts from its own lowest site, structure and spin, which a search of many sites, rebonded shapes and random moves had found in r²SCAN and HSE06, without strain and with an older build. HSE06 relaxed the atoms to 0.005 eV/Å without strain, and to 0.01 at each strain of the series. DD-r²SCAN and r²SCAN each moved the atoms again, without strain. Each method has its own lattice and elastic constants, and its cutoff's middle is 390 eV in HSE06, 450 eV in DD-r²SCAN and 450 eV in r²SCAN. DD-r²SCAN is a dielectric-dependent global hybrid on r²SCAN, whose 15.3% of exact exchange is the inverse of r²SCAN's optical permittivity. G₀W₀ gives only the slope of the host's gap, on r²SCAN's orbitals and lattice and among 6×6×6 k-points. Each relaxed cell was searched for lower electronic states, with an open shell's net spin held. A strained one starts from the unstrained structure and magnetic order, so another form may come lower under strain. Dipoles come from the stress less the perfect supercell's, averaged over the defect's own symmetry. Charged formation energies have Kumagai and Oba's correction, with r²SCAN's static permittivity and its slope in the strain. Their dipoles take the band edge's own slope, in place of the program's estimated offset.", "known_error": "Against measurements, and as a share of their mean size, HSE06 missed the volumes of 12 dopants in Si, Ge, GaAs and diamond by 20% on average, the pressure shifts of 16 levels in Si, Ge, GaAs and InP by 19%, and the traceless dipoles of 6 defects in Si and diamond by 26%, with every clear sign right. Most of those levels' shifts are largely the band's own. No other host was checked, and so no oxide or nitride.", "definitions": "Strain and stress are positive in tension. The conventional cell's a lies along x and its b in the plane of x and y, and tensors are listed as xx, yy, zz, yz, xz and xy. The elastic dipole is minus the formation energy's slope in the strain, with the atoms' chemical potentials fixed. The relaxation volume is that energy's slope in the pressure, where 1 Å³ is 6.24 meV/GPa. It's the crystal's change of volume at a fixed number of sites. An atom's listed neighbours are only its nearest, and may leave out bonds that are over about a tenth longer. A charged defect's values depend on where its electrons go, and have the Fermi level tied to the valence band's top unless they name the conduction band. Where a strain splits either edge, dipoles and slopes take its mean, while the series takes the highest valence state and the lowest conduction one. Under biaxial strain the crystal is a film on the named plane with a free face, and under uniaxial stress a bar along the named direction with free sides, both by linear elasticity. Slopes are for the printed orientation under each equivalent plane or direction. The series takes at each sign the one that lowers the energy most, as if the defect could turn. Each charge is oriented and turned by itself, so the difference of two charges' printed slopes needn't be a level's.", "notes": ["At the charge -2: In the search this pair lay above its separated parts at every Fermi level, so it isn't bound, and would last only while they can't move."], "host_crystal": {"space_group": "F-43m", "a_b_c_Å": {"HSE06": [4.349, 4.349, 4.349], "DD-r²SCAN": [4.344, 4.344, 4.344], "r²SCAN": [4.357, 4.357, 4.357]}, "volume_per_atom_Å3": {"HSE06": 10.28, "DD-r²SCAN": 10.25, "r²SCAN": 10.34}, "bulk_modulus_GPa": {"HSE06": 232, "DD-r²SCAN": 235, "r²SCAN": 226}, "elastic_constants_in_HSE06_GPa": {"C11": 416, "C12": 140, "C44": 259}, "band_gap_eV": {"HSE06": 2.22, "DD-r²SCAN": 2.6, "r²SCAN": 1.72}, "gap_under_pressure_meV_per_GPa": {"HSE06": -2.6, "DD-r²SCAN": -1.9, "r²SCAN": -2.8, "G₀W₀": -0.7}, "dipole_to_add_per_unit_charge_for_the_conduction_band_in_HSE06_eV": [-0.6, -0.6, -0.6, 0.0, 0.0, 0.0]}, "states": [{"charge": 0, "net_spin_μB": 0, "structure_in_HSE06": {"point_group_within_0.04_Å": "m", "in_words": "One Al has 3 C at 1.95 to 1.97 Å and 1 C at 2.16 Å, and lies on a site of Si, which in the perfect crystal has 4 neighbours at a mean 1.88 Å. One B has 3 C at 1.60 to 1.66 Å, and lies 0.33 Å from a site of Si, which in the perfect crystal has 4 neighbours at a mean 1.88 Å. The host's other largest moves are C by 0.33 Å.", "nearest_atoms_Å": ["Al 0.99 -0.99 -0.09", "B -0.99 0.99 0.09", "C -0.32 0.32 -1.20", "C -0.16 2.17 0.91", "C -2.17 0.16 0.91", "C -0.15 -2.13 1.01", "C 2.13 0.15 1.01", "C 2.11 -2.11 -1.27"]}, "Bader_charges_and_volumes_in_HSE06": "Al +2.34 e and 4.4 Å³; B +1.81 e and 3.3 Å³; the perfect host's C -2.86 e and 16.3 Å³; the perfect host's Si +2.86 e and 4.3 Å³", "elastic_dipole_eV": {"HSE06": [-3.2, -3.2, 0.9, -0.8, 0.8, 2.9], "DD-r²SCAN": [-2.9, -2.9, 0.8, -0.8, 0.8, 2.6], "r²SCAN": [-3.1, -3.1, -0.6, 0.3, -0.3, 2.9]}, "relaxation_volume_Å3": {"HSE06": -1.3, "DD-r²SCAN": -1.1, "r²SCAN": -1.6}, "slopes_of_the_formation_energy": {"meV_per_%_of_biaxial_strain": {"(0 0 1)": {"HSE06": 70, "DD-r²SCAN": 63, "r²SCAN": 59}, "(0 1 0), (1 0 0)": {"HSE06": 2, "DD-r²SCAN": 1, "r²SCAN": 17}}, "meV_per_%_of_strain_under_uniaxial_stress": {"[1 1 0], [1 0 -1], [0 1 1]": {"HSE06": 9, "DD-r²SCAN": 9, "r²SCAN": 5}, "[1 -1 0]": {"HSE06": 65, "DD-r²SCAN": 58, "r²SCAN": 58}, "[0 1 -1], [1 0 1]": {"HSE06": -7, "DD-r²SCAN": -7, "r²SCAN": 12}}}}, {"charge": -1, "net_spin_μB": 1, "structure_in_HSE06": {"point_group_within_0.04_Å": "m", "in_words": "One Al has 4 C at 1.95 to 2.12 Å, and lies on a site of Si, which in the perfect crystal has 4 neighbours at a mean 1.88 Å. One B has 4 C at 1.68 to 1.85 Å, and lies on a site of Si, which in the perfect crystal has 4 neighbours at a mean 1.88 Å. The largest moments, in μB, are 0.34 on C and 0.12 on C.", "nearest_atoms_Å": ["Al 1.07 -1.07 -0.01", "B -1.07 1.07 0.01", "C -0.20 0.20 -1.12", "C -0.08 2.11 0.98", "C -2.11 0.08 0.98", "C -2.13 2.13 -1.08", "C -0.07 -2.21 1.09", "C 2.21 0.07 1.09", "C 2.20 -2.20 -1.18"]}, "Bader_charges_and_volumes_in_HSE06": "Al +2.35 e and 4.3 Å³; B +1.73 e and 3.3 Å³", "elastic_dipole_eV": {"HSE06": [-3.9, -3.9, -3.4, 1.0, -1.0, 2.2], "DD-r²SCAN": [-3.7, -3.7, -3.1, 0.9, -0.9, 2.2], "r²SCAN": [-3.8, -3.8, -3.3, 0.9, -0.9, 2.1]}, "relaxation_volume_Å3": {"HSE06": -2.6, "DD-r²SCAN": -2.4, "r²SCAN": -2.6}, "relaxation_volume_with_the_Fermi_level_at_the_conduction_band_Å3": {"HSE06": -2.2, "DD-r²SCAN": -2.1, "r²SCAN": -2.1}, "slopes_of_the_formation_energy": {"meV_per_%_of_biaxial_strain": {"(0 0 1)": {"HSE06": 56, "DD-r²SCAN": 54, "r²SCAN": 55}, "(0 1 0), (1 0 0)": {"HSE06": 47, "DD-r²SCAN": 44, "r²SCAN": 47}}, "meV_per_%_of_strain_under_uniaxial_stress": {"[1 1 0]": {"HSE06": 9, "DD-r²SCAN": 8, "r²SCAN": 10}, "[1 -1 0]": {"HSE06": 50, "DD-r²SCAN": 50, "r²SCAN": 49}, "[1 0 -1], [0 1 1]": {"HSE06": 16, "DD-r²SCAN": 15, "r²SCAN": 16}, "[0 1 -1], [1 0 1]": {"HSE06": 34, "DD-r²SCAN": 32, "r²SCAN": 34}}}}, {"charge": -2, "net_spin_μB": 0, "structure_in_HSE06": {"point_group_within_0.04_Å": "m", "in_words": "One Al has 4 C at 1.97 to 2.00 Å, and lies on a site of Si, which in the perfect crystal has 4 neighbours at a mean 1.88 Å. One B has 4 C at 1.71 to 1.77 Å, and lies on a site of Si, which in the perfect crystal has 4 neighbours at a mean 1.88 Å.", "nearest_atoms_Å": ["Al 1.07 1.07 -0.01", "B -1.07 -1.07 0.01", "C -0.11 -0.11 1.04", "C -2.10 -2.10 1.00", "C -0.05 -2.08 -1.03", "C -2.08 -0.05 -1.03", "C 2.25 -0.03 -1.15", "C -0.03 2.25 -1.15", "C 2.24 2.24 1.12"]}, "Bader_charges_and_volumes_in_HSE06": "Al +2.37 e and 4.1 Å³; B +1.75 e and 3.3 Å³", "elastic_dipole_eV": {"HSE06": [-2.8, -2.8, -3.4, -0.3, -0.3, 0.2], "DD-r²SCAN": [-2.5, -2.5, -3.1, -0.3, -0.3, 0.2], "r²SCAN": [-2.8, -2.8, -3.4, -0.3, -0.3, 0.2]}, "relaxation_volume_Å3": {"HSE06": -2.1, "DD-r²SCAN": -1.9, "r²SCAN": -2.1}, "relaxation_volume_with_the_Fermi_level_at_the_conduction_band_Å3": {"HSE06": -1.3, "DD-r²SCAN": -1.3, "r²SCAN": -1.2}, "slopes_of_the_formation_energy": {"meV_per_%_of_biaxial_strain": {"(0 0 1)": {"HSE06": 34, "DD-r²SCAN": 30, "r²SCAN": 35}, "(0 1 0), (1 0 0)": {"HSE06": 43, "DD-r²SCAN": 40, "r²SCAN": 44}}, "meV_per_%_of_strain_under_uniaxial_stress": {"[1 1 0]": {"HSE06": 16, "DD-r²SCAN": 15, "r²SCAN": 17}, "[1 -1 0], [1 0 -1], [0 1 -1]": {"HSE06": 20, "DD-r²SCAN": 18, "r²SCAN": 20}, "[0 1 1], [1 0 1]": {"HSE06": 25, "DD-r²SCAN": 24, "r²SCAN": 26}}}}], "levels": [{"transition": "(0/-1)", "above_the_valence_band_eV": {"HSE06": 0.5, "DD-r²SCAN": 0.61, "r²SCAN": 0.28}, "growth_of_its_distance_from_the_valence_band_meV_per_GPa": {"HSE06": -8, "DD-r²SCAN": -8, "r²SCAN": -6}, "growth_of_its_distance_from_the_conduction_band_meV_per_GPa": {"HSE06": 6, "DD-r²SCAN": 6, "r²SCAN": 3}}, {"transition": "(-1/-2)", "above_the_valence_band_eV": {"HSE06": 1.03, "DD-r²SCAN": 1.18, "r²SCAN": 0.76}, "growth_of_its_distance_from_the_valence_band_meV_per_GPa": {"HSE06": 3, "DD-r²SCAN": 3, "r²SCAN": 3}, "growth_of_its_distance_from_the_conduction_band_meV_per_GPa": {"HSE06": -6, "DD-r²SCAN": -5, "r²SCAN": -6}}], "agreement_of_the_methods": "Each of the defect's volumes and slopes has 3 methods. Of the 24 that aren't close to zero, they differ on the sign of 1 (the uniaxial slope for the charge 0 on [0 1 -1]), and their range is a median 11% of the largest size. They agree on the order of the charges' volumes.", "series_in_HSE06": {"hydrostatic_pressure": {"volume_change_%": [-1.5, 0.0, 1.5], "pressure_GPa": [3.59, 0.0, -3.38], "band_gap_eV": [2.214, 2.224, 2.232], "charge_0": {"change_in_formation_energy_meV": [-34, 0, 23], "mean_distance_from_Al_to_its_4_nearest_C_Å": [1.999, 2.007, 2.016], "mean_distance_from_B_to_its_3_nearest_C_Å": [1.635, 1.64, 1.646]}, "charge_-1": {"change_in_formation_energy_meV": [-60, 0, 53], "mean_distance_from_Al_to_its_4_nearest_C_Å": [1.987, 1.998, 2.009], "mean_distance_from_B_to_its_4_nearest_C_Å": [1.738, 1.749, 1.76]}, "charge_-2": {"change_in_formation_energy_meV": [-48, 0, 43], "mean_distance_from_Al_to_its_4_nearest_C_Å": [1.97, 1.981, 1.991], "mean_distance_from_B_to_its_4_nearest_C_Å": [1.745, 1.756, 1.767]}, "(0/-1)_above_the_valence_band_eV": [0.478, 0.504, 0.535], "(-1/-2)_above_the_valence_band_eV": [1.043, 1.031, 1.021]}, "biaxial_strain_on_(0 0 1)_unless_another_is_named": {"strain_%": [-2.0, -1.0, 0.0, 1.0, 2.0], "stress_GPa": [-9.89, -4.78, 0.0, 4.47, 8.65], "volume_change_per_unit_strain": 1.33, "band_gap_eV": [2.02, 2.123, 2.224, 2.052, 1.89], "rise_of_the_valence_top_beyond_its_mean_slope_meV": [89, 42, 0, 77, 153], "what_spin–orbit_coupling_would_add_to_that_rise_meV": [-1, -1, 0, -5, -6], "charge_0": {"plane": ["(0 0 1)", "(0 0 1)", null, "(0 1 0)", "(0 1 0)"], "change_in_formation_energy_meV": [-238, -93, 0, -11, -45], "mean_distance_from_Al_to_its_4_nearest_C_Å": [2.007, 2.005, 2.007, 2.017, 2.027], "mean_distance_from_B_to_its_3_nearest_C_Å": [1.631, 1.636, 1.64, 1.645, 1.651]}, "charge_-1": {"plane": ["(0 0 1)", "(0 0 1)", null, "(0 1 0)", "(0 1 0)"], "change_in_formation_energy_meV": [-253, -111, 0, -40, -94], "mean_distance_from_Al_to_its_4_nearest_C_Å": [1.976, 1.987, 1.998, 2.007, 2.016], "mean_distance_from_B_to_its_4_nearest_C_Å": [1.734, 1.742, 1.749, 1.76, 1.773]}, "charge_-2": {"plane": ["(0 1 0)", "(0 1 0)", null, "(0 0 1)", "(0 0 1)"], "change_in_formation_energy_meV": [-278, -130, 0, -124, -250], "mean_distance_from_Al_to_its_4_nearest_C_Å": [1.962, 1.971, 1.981, 1.991, 2.001], "mean_distance_from_B_to_its_4_nearest_C_Å": [1.736, 1.746, 1.756, 1.765, 1.774]}, "(0/-1)_above_the_valence_band_eV": [0.49, 0.487, 0.504, 0.476, 0.456], "(-1/-2)_above_the_valence_band_eV": [1.006, 1.012, 1.031, 0.946, 0.874]}, "uniaxial_stress_along_[1 1 0]_unless_another_is_named": {"strain_%": [-1.0, 0.0, 1.0], "stress_GPa": [-5.02, 0.0, 4.76], "volume_change_per_unit_strain": 0.7, "band_gap_eV": [2.122, 2.224, 2.128], "rise_of_the_valence_top_beyond_its_mean_slope_meV": [70, 0, 40], "what_spin–orbit_coupling_would_add_to_that_rise_meV": [-6, 0, -4], "charge_0": {"direction": ["[1 -1 0]", null, "[0 1 -1]"], "change_in_formation_energy_meV": [-86, 0, -21], "mean_distance_from_Al_to_its_4_nearest_C_Å": [2.01, 2.007, 2.013], "mean_distance_from_B_to_its_3_nearest_C_Å": [1.642, 1.64, 1.64]}, "charge_-1": {"direction": ["[1 -1 0]", null, "[1 1 0]"], "change_in_formation_energy_meV": [-129, 0, -34], "mean_distance_from_Al_to_its_4_nearest_C_Å": [1.991, 1.998, 2.003], "mean_distance_from_B_to_its_4_nearest_C_Å": [1.745, 1.749, 1.753]}, "charge_-2": {"direction": ["[0 1 1]", null, "[1 1 0]"], "change_in_formation_energy_meV": [-167, 0, -67], "mean_distance_from_Al_to_its_4_nearest_C_Å": [1.976, 1.981, 1.986], "mean_distance_from_B_to_its_4_nearest_C_Å": [1.751, 1.756, 1.76]}, "(0/-1)_above_the_valence_band_eV": [0.461, 0.504, 0.491], "(-1/-2)_above_the_valence_band_eV": [0.993, 1.031, 0.998]}}, "run_times": ["HSE06 relaxation and search for lower states of the perfect supercell, in the DFT code (256 atoms): 32 s on one H200.", "HSE06 relaxation and search for lower states, in the DFT code, 3 runs (256 atoms): 27 to 38 s each on one H100.", "HSE06 relaxations and searches for lower states under strain of the perfect supercell, in the DFT code, 6 runs (256 atoms): 38 to 72 s each on one H200.", "HSE06 relaxations and searches for lower states under strain, in the DFT code, 3 runs (256 atoms): 177 to 248 s each on one H100.", "HSE06 relaxations and searches for lower states under strain of the perfect supercell, in the DFT code (256 atoms): 48 s on one H100.", "DD-r²SCAN relaxation and search for lower states of the perfect supercell, in the DFT code (256 atoms): 35 s on one H200.", "DD-r²SCAN relaxation and search for lower states, in the DFT code, 3 runs (256 atoms): 36 to 101 s each on one H100.", "r²SCAN relaxation and search for lower states of the perfect supercell, in the DFT code (256 atoms): 128 s on 8 vCPUs (AMD EPYC).", "r²SCAN relaxation and search for lower states, in the DFT code, 3 runs (256 atoms): 173 to 410 s each on 8 vCPUs (AMD EPYC 9755)."]}